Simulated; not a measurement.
{"property": "how strain changes a point defect's energies", "host": "α-quartz", "formula": "SiO2", "defect": "P on a site of Si paired with an interstitial H", "symbol": "P_Si–H_i", "method": "Plane-wave PAW DFT, in a supercell of 144 sites with one k-point away from Γ, Gaussian smearing of 0.01 eV and no symmetry, at 0 K and without vibrations, dispersion or spin–orbit coupling. Each charge starts from its own lowest site, structure and spin, which a search of many sites, rebonded shapes and random moves had found in r²SCAN and HSE06, without strain and with an older build. HSE06 relaxed the atoms to 0.005 eV/Å without strain, and to 0.01 at each strain of the series. DD-r²SCAN and r²SCAN each moved the atoms again, without strain. Each method has its own lattice and elastic constants, and its cutoff's middle is 510 eV in HSE06, 570 eV in DD-r²SCAN and 570 eV in r²SCAN. DD-r²SCAN is a dielectric-dependent global hybrid on r²SCAN, whose 41.7% of exact exchange is the inverse of r²SCAN's optical permittivity. G₀W₀ gives only the slope of the host's gap, on r²SCAN's orbitals and lattice and among 4×4×2 k-points, and warned that its gap or screening isn't converged. Each relaxed cell was searched for lower electronic states. A strained one starts from the unstrained structure and magnetic order, so another form may come lower under strain. Dipoles come from the stress less the perfect supercell's, averaged over the defect's own symmetry.", "known_error": "Against measurements, and as a share of their mean size, HSE06 missed the volumes of 12 dopants in Si, Ge, GaAs and diamond by 20% on average, the pressure shifts of 16 levels in Si, Ge, GaAs and InP by 19%, and the traceless dipoles of 6 defects in Si and diamond by 26%, with every clear sign right. Most of those levels' shifts are largely the band's own. No other host was checked, and so no oxide or nitride.", "definitions": "Strain and stress are positive in tension. The conventional cell's a lies along x and its b in the plane of x and y, and tensors are listed as xx, yy, zz, yz, xz and xy. The elastic dipole is minus the formation energy's slope in the strain, with the atoms' chemical potentials fixed. The relaxation volume is that energy's slope in the pressure, where 1 Å³ is 6.24 meV/GPa. It's the crystal's change of volume at a fixed number of sites. An atom's listed neighbours are only its nearest, and may leave out bonds that are over about a tenth longer. Under biaxial strain the crystal is a film on the named plane with a free face, and under uniaxial stress a bar along the named direction with free sides, both by linear elasticity. Slopes are for the printed orientation under each equivalent plane or direction. The series takes at each sign the one that lowers the energy most, as if the defect could turn. The values hold only for the printed form and its copies under the host's symmetry. Any form on an unlike site or along an unlike bond wasn't strained, though it can lie close in energy and have slopes of the other sign.", "notes": ["In this host relaxation volumes, and the slopes that follow from them, can depend on the supercell's size. In r²SCAN a larger supercell changed 5 of 14 tested states' relaxation volumes in this host by 12 to 26%.", "By the search it can also take the charge -2 and +2, at which it wasn't strained.", "At a biaxial strain of +2% in HSE06, the charge 0 may have changed its form, as an atom moved 0.36 Å."], "host_crystal": {"space_group": "P3_221", "a_b_c_Å": {"HSE06": [4.982, 4.982, 5.467], "DD-r²SCAN": [4.904, 4.904, 5.392], "r²SCAN": [4.919, 4.919, 5.416]}, "volume_per_atom_Å3": {"HSE06": 13.06, "DD-r²SCAN": 12.48, "r²SCAN": 12.61}, "bulk_modulus_GPa": {"HSE06": 32, "DD-r²SCAN": 36, "r²SCAN": 38}, "elastic_constants_in_HSE06_GPa": {"C11": 87, "C12": -3, "C13": 7, "C14": 20, "C24": -20, "C33": 94, "C44": 55, "C56": 20, "C66": 45}, "band_gap_eV": {"HSE06": 7.7, "DD-r²SCAN": 10.63, "r²SCAN": 6.61}, "gap_under_pressure_meV_per_GPa": {"HSE06": 105.0, "DD-r²SCAN": 129.0, "r²SCAN": 93.1, "G₀W₀": 77.2}}, "states": [{"charge": 0, "net_spin_μB": 0, "structure_in_HSE06": {"point_group_within_0.1_Å": "1", "in_words": "One P has 1 H at 1.41 Å and 4 O at 1.59 to 1.66 Å, and lies 0.36 Å from a site of Si, which in the perfect crystal has 4 neighbours at a mean 1.61 Å. One H lies between the sites, with 1 P at 1.41 Å. The host's other largest moves are O by 0.31 Å, O by 0.31 Å and O by 0.31 Å.", "nearest_atoms_Å": ["P -0.18 0.62 -0.28", "H 0.18 -0.62 0.28", "O -1.52 0.54 0.58", "O 1.09 1.33 0.40", "O -0.07 -0.05 -1.75", "O -0.62 2.06 -0.97", "O -2.48 3.93 -1.31"]}, "Bader_charges_and_volumes_in_HSE06": "P +3.75 e and 3.0 Å³; H -0.60 e and 7.5 Å³; the perfect host's O -1.68 e and 18.2 Å³; the perfect host's Si +3.35 e and 2.7 Å³", "elastic_dipole_eV": {"HSE06": [4.3, -3.7, 1.2, 3.5, -0.5, 1.9], "DD-r²SCAN": [4.5, -3.4, 1.7, 4.4, -0.4, 1.5], "r²SCAN": [4.2, -3.1, 2.0, 4.5, -0.5, 1.2]}, "relaxation_volume_Å3": {"HSE06": 2.7, "DD-r²SCAN": 3.9, "r²SCAN": 4.0}, "slopes_of_the_formation_energy": {"meV_per_%_of_biaxial_strain": {"(0 0 1)": {"HSE06": -4, "DD-r²SCAN": -8, "r²SCAN": -7}}, "meV_per_%_of_strain_under_uniaxial_stress": {"[1 0 0]": {"HSE06": -31, "DD-r²SCAN": -31, "r²SCAN": -29}, "[1 1 0]": {"HSE06": -6, "DD-r²SCAN": -6, "r²SCAN": -4}, "[0 1 0]": {"HSE06": 32, "DD-r²SCAN": 27, "r²SCAN": 24}}}}], "agreement_of_the_methods": "Each of the defect's volumes and slopes has 3 methods. Of the 4 that aren't close to zero, they agree on every sign, and their range is a median 28% of the largest size.", "series_in_HSE06": {"hydrostatic_pressure": {"volume_change_%": [-1.5, 0.0, 1.5], "pressure_GPa": [0.52, 0.0, -0.45], "band_gap_eV": [7.754, 7.702, 7.649], "charge_0": {"change_in_formation_energy_meV": [8, 0, -6], "mean_distance_from_P_to_its_1_nearest_H_Å": [1.404, 1.406, 1.408], "mean_distance_from_H_to_its_1_nearest_P_Å": [1.404, 1.406, 1.408]}}, "biaxial_strain_on_(0 0 1)": {"strain_%": [-2.0, -1.0, 0.0, 1.0, 2.0], "stress_GPa": [-1.82, -0.88, 0.0, 0.78, 1.53], "volume_change_per_unit_strain": 1.85, "band_gap_eV": [7.834, 7.768, 7.702, 7.633, 7.55], "charge_0": {"change_in_formation_energy_meV": [6, 2, 0, -4, -17], "mean_distance_from_P_to_its_1_nearest_H_Å": [1.401, 1.403, 1.406, 1.408, 1.41], "mean_distance_from_H_to_its_1_nearest_P_Å": [1.401, 1.403, 1.406, 1.408, 1.41]}}, "uniaxial_stress_along_[1 0 0]_unless_another_is_named": {"strain_%": [-1.0, 0.0, 1.0], "stress_GPa": [-0.8, 0.0, 0.8], "volume_change_per_unit_strain": 0.89, "band_gap_eV": [7.733, 7.702, 7.657], "charge_0": {"direction": ["[0 1 0]", null, "[1 0 0]"], "change_in_formation_energy_meV": [-29, 0, -33], "mean_distance_from_P_to_its_1_nearest_H_Å": [1.404, 1.406, 1.407], "mean_distance_from_H_to_its_1_nearest_P_Å": [1.404, 1.406, 1.407]}}}, "run_times": ["HSE06 relaxation and search for lower states of the perfect supercell, in the DFT code (144 atoms): 24 s on one H200.", "HSE06 relaxation and search for lower states, in the DFT code (145 atoms): 25 s on one H200.", "HSE06 relaxations and searches for lower states under strain of the perfect supercell, in the DFT code (144 atoms): 37 s on one H100.", "HSE06 relaxations and searches for lower states under strain of the perfect supercell, in the DFT code, 3 runs (144 atoms): 38 to 68 s each on one H200.", "HSE06 relaxations and searches for lower states under strain, in the DFT code (145 atoms): 147 s on one H200.", "DD-r²SCAN relaxation and search for lower states of the perfect supercell, in the DFT code (144 atoms): 47 s on one H200.", "DD-r²SCAN relaxation and search for lower states, in the DFT code (145 atoms): 40 s on one H200.", "r²SCAN relaxation and search for lower states of the perfect supercell, in the DFT code (144 atoms): 97 s on 8 vCPUs (AMD EPYC).", "r²SCAN relaxation and search for lower states, in the DFT code (145 atoms): 82 s on 8 vCPUs (AMD EPYC)."]}